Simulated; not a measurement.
{"formula": "RaWO4", "space_group": "I4_1/a", "property": "Bader charges", "method": {"name": "r²SCAN, with Bader's analysis of the density", "program": "our DFT code", "known_error": "In our tests on over 100 crystals, our DFT code's and VASP's mean charges of an element differed by 0.01 e in the median, and by about 0.3 e at most, in perchlorates, where our DFT code's match a calculation with all the electrons."}, "notes": ["A Bader charge is not an oxidation state: in a salt it's usually smaller, and in an alloy it also counts how the atoms share the space.", "Our own script averages the atoms' charges, and gives any maximum of the density on a bond between two like atoms of a non-metal or metalloid to those atoms.", "The values leave out spin–orbit coupling.", "The remaining notes are on the crystal's structure and ground state.", "Nearly all the compounds of Ra from which the hull is built are copies of like elements' compounds, so a missing competing phase is likelier than usual.", "In a wide-gap oxide of Ti, V, Nb, Ta, Mo or W, the gap in r²SCAN is typically 0 to 15% below the measured edge of absorption, by our tests."], "structure": {"origin_choice": 2, "cell": {"a": 5.739, "c": 13.101}, "sites": [["Ra", "4a", 0, 0.25, 0.125], ["W", "4b", 0, 0.25, 0.625], ["O", "16f", 0.1154, 0.0202, 0.7014]], "relaxed_in": "r²SCAN", "starting_structure": "a guess, made by putting other elements into another crystal's structure, with its cell estimated from like compounds, by learned potentials and a fit to DFT's volumes"}, "values": {"mean_charges_e": {"Ra": 1.73, "W": 2.94, "O": -1.17}, "mean_basin_volumes_Å3": {"Ra": 27.8, "W": 11.2, "O": 17.2}}, "ground_state": {"method": "r²SCAN", "program": "our DFT code", "energy_above_hull_meV_per_atom": 0, "magnetic_order": "none"}, "run_times": {"this_property": ["Our DFT code, r²SCAN single point with Bader charges (12 atoms, 200 k-points): 31 s on 4 vCPUs (Intel Xeon)."]}}